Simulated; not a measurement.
{"material": "Pnma NiSi(001) on I4/mmm Ca₄Bi₂O(001)", "family": "metals on semiconductors and insulators", "design": {"substrate": "Ca4Bi2O", "film": "NiSi", "fit": 1}, "method": "One abrupt interface between two stoichiometric slabs in vacuum, at 0 K, with the film strained to the substrate. Indices are on the axes of each space group's standard setting. Each crystal was relaxed beforehand in r²SCAN+rVV10 in VASP. The learned potential PET-MAD ranked its faces and endings, and with D3 chose the arrangement, and but for magnetic metals and some other magnets set the film's thinning and inner displacements and each slab's far face, which DFT holds as they are. r²SCAN+rVV10 in our DFT code (PAW, 480 eV, dipole correction) relaxed up to 6 Å on each side of the interface, and the same atoms of each slab alone, for up to three pairs of endings. The values are those of the pair with the highest work of separation less the cost of its two cuts, which is the potential's less what the bare slabs gain in DFT. Band edges are those of the unstrained bulk crystals in HSE06, plus any spin–orbit shift from r²SCAN in VASP, lined up by the atoms' potentials in each slab's middle, and followed to the interface along any field there.", "check_against_measurements": {"summary": "The barriers were compared with published measurements on 249 pairs, whatever face was measured and with a pair's two barriers related by its measured gap, and were 0.45 eV off for electrons and 0.53 for holes (root mean square), with the largest misses on wide gaps. Their differences between two substrates under one metal beat predicting none, though for electrons only narrowly without the gaps of over 5 eV, but those between two metals on one substrate didn't: they were 0.44 eV off against 0.38, though 70% of those measured at 0.2 eV or more had the right sign. The works were compared with those of 62 pairs, mostly from liquid drops on ceramics or glass and then raised by 28% (the median by which the solid metals' calculated surface energies exceed their liquids' measured surface tensions), and were 0.76 J/m² too high on average, most of all on nitrides, SiC and diamond, and their differences were worse than predicting none (1.04 against 0.54 J/m²). The dipole is unchecked. Where two metals' barriers were calculated to differ by 0.65 eV or more, the measured difference was typically a third of that, so a ranking of metals is the calculation's, and may not hold in real contacts. The 25 electron barriers that were calculated at 0.6 eV or less, with 1.5 eV or more for holes, were 0.5 eV too low on average. About a fifth of the library was added after this comparison: most of its magnets, ordered alloys and semimetals, every crystal of over 24 atoms, and those with Pr, Nd or a noble gas. Eleven electron barriers with those metals, seven of them Cr's, were then 0.77 eV off, or 0.43 without Cr on BN, which was 2.2 eV too low. Three more were stopped unfinished.", "properties": {"electron barrier": {"bar": "missed, with an error in a change of substrate of 0.63 eV, against a bar of 0.40 and 1.31 for predicting no change", "least_change_taken_as_resolved": "0.65 eV"}, "hole barrier": {"bar": "missed, with an error in a change of substrate of 0.80 eV, against a bar of 0.40 and 1.71 for predicting no change", "least_change_taken_as_resolved": "0.8 eV"}}, "failed": {"a barrier's change between two metals on one substrate": "an error of 0.44 eV, against a bar of 0.40 and 0.38 for predicting no change", "work of separation": "an error in a change of 1.04 J/m², against a bar of 0.45 and 0.54 for predicting no change"}}, "known_limit": "Against measurements of liquid metals on crystals with a gap, this method's works of separation did worse than predicting no change. They are those of ideal, clean faces, and can be many times the measured ones, above all on diamond, SiC and nitrides. Our DFT code often warns that a k-mesh, which is shifted off Γ, lacks the crystal's symmetry. For 107 bulk crystals with that warning, the HSE06 gaps were within 0.1 eV of VASP's. Its effect on the slabs is untested.", "warnings": ["Nothing tests how far the two crystals would react in time, or whether this interface could be grown. Other faces, endings or oxygen contents can give very different values."], "substrate": {"formula": "Ca4Bi2O", "space_group": "I4/mmm", "lattice_lengths_A": [4.722, 4.722, 16.466], "face": "(001)", "cells_in_the_ending": 1, "outer_planes_before_relaxing": "Ca, Bi at 0.4 Å, Ca₂O at 2.7 Å", "on_the_relaxed_bare_face": "each element's outermost atom lies at a depth of 0.0 Å for Ca, 0.2 Å for Bi and 2.5 Å for O", "hse06_gap_eV": 0.92, "r2scan_rvv10_gap_without_spin_orbit_coupling_eV": 1.15, "spin_orbit_coupling_included": true, "bare_ionisation_energy_eV": 3.52, "bare_electron_affinity_eV": 2.6}, "film": {"formula": "NiSi", "space_group": "Pnma", "lattice_lengths_A": [5.109, 3.329, 5.567], "face": "(001)", "cells_in_the_ending": 1, "outer_planes_before_relaxing": "Si, Ni at 0.6 Å, Ni at 1.3 Å, Si at 1.9 Å", "on_the_relaxed_bare_face": "each element's outermost atom lies at a depth of 0.0 Å for Si and 0.7 Å for Ni", "note": "The lattice lengths are the unstrained crystal's, and the bare levels the strained film's.", "bare_work_function_eV": 4.63}, "fit": "4 cells of NiSi(001) on 3 of Ca₄Bi₂O(001), with [010] along [1-10], in 66.9 Å² and 143 atoms; the film is strained by +0.3% and −2.0% in the plane and +1.0% along its normal", "values": {"electron_barrier_eV": 0.73, "hole_barrier_eV": 0.19, "work_of_separation_J_per_m2": 1.16, "shortest_distance_across_A": 2.72, "interface_dipole_eV": 1.3}, "standard_errors": {}, "definitions": {"electron_barrier_eV": "The substrate's conduction edge less the Fermi level.", "hole_barrier_eV": "The Fermi level less the substrate's valence edge.", "work_of_separation_J_per_m2": "The energy to part the interface into two relaxed slabs, with the film still strained.", "shortest_distance_across_A": "The shortest distance between an atom of the substrate and one of the film.", "interface_dipole_eV": "How far joining raises the film's levels against the substrate's, from where a common vacuum level puts them."}, "search": ["the learned potential PET-MAD, with D3's dispersion, relaxed 32 placings, and has a work of separation of 1.39 J/m² for this one", "Ca₄Bi₂O ends, before relaxing and in one cell of its face, in Ca, Bi at 0.4 Å, Ca₂O at 2.7 Å", "NiSi ends, before relaxing and in one cell of its face, in Si, Ni at 0.6 Å, Ni at 1.3 Å, Si at 1.9 Å"], "other_endings": [], "bonding": "shortest distance across 2.72 Å (Si–Bi, the film's atom first); contacts within 1.17 times their covalent radii and 0.7 Å of both atoms' shortest: Si–Bi 4.5 per nm² at 2.72–2.95 Å, Ni–Ca 9.0 per nm² at 2.85–3.45 Å, Si–Ca 7.5 per nm² at 2.96–3.20 Å, Ni–Bi 1.5 per nm² at 3.09 Å", "structure": {"cell_A": [[4.722, 4.722, 0.0], [-9.444, 4.722, 0.0], [0.0, 0.0, 50.4]], "symbols": "Ca Bi Ca Ca O Bi Ca Ca Bi Ca Ca O Bi Ca Ca Bi Ca Ca O Bi Ca Ca Bi Ca Ca O Bi Ca Ca Bi Ca Ca O Bi Ca Ca Bi Ca Ca O Bi Ca Ca Bi Ca Ca O Bi Ca Ca Bi Ca Ca O Bi Ca Ca Bi Ca Ca O Bi Ca Si Ni Ni Si Si Ni Ni Si Si Ni Ni Si Si Ni Ni Si Si Ni Ni Si Si Ni Ni Si Si Ni Ni Si Si Ni Ni Si Si Ni Ni Si Si Ni Ni Si Si Ni Ni Si Si Ni Ni Si Si Ni Ni Si Si Ni Ni Si Si Ni Ni Si Si Ni Ni Si Si Ni Ni Si Si Ni Ni Si Si Ni Ni Si Si Ni Ni Si", "substrate_atoms": 63, "positions_from_the_learned_potential_A": [[-4.72, 4.72, 6.95], [-2.37, 7.08, 7.09], [-2.36, 4.72, 9.47], [-4.72, 7.08, 9.48], [-4.72, 4.72, 9.41], [-2.36, 7.08, 11.79], [-4.72, 4.72, 12.16], [-2.36, 7.08, 15.02], [-4.72, 4.72, 15.39], [-4.72, 7.08, 17.71], [-2.36, 4.72, 17.71], [-2.36, 7.08, 17.71], [-4.72, 4.72, 20.03], [-2.36, 7.08, 20.4], [-4.72, 4.72, 23.26], [-2.36, 7.08, 23.63], [-2.35, 4.74, 25.87], [-4.72, 7.11, 25.95], [-4.71, 4.73, 25.94], [-2.32, 7.16, 28.28], [-4.59, 4.66, 28.6], [4.72, 4.72, 6.95], [2.36, 2.36, 7.09], [-7.09, 4.72, 9.47], [-0.0, 2.36, 9.48], [-4.72, 9.44, 9.41], [2.36, 2.36, 11.79], [0.0, 0.0, 12.16], [2.36, 2.36, 15.02], [0.0, 0.0, 15.39], [-0.0, 2.36, 17.71], [-7.08, 4.72, 17.71], [2.36, 2.36, 17.71], [0.0, 0.0, 20.03], [2.36, 2.36, 20.4], [0.0, 0.0, 23.26], [2.36, 2.36, 23.63], [-7.1, 4.75, 25.94], [0.02, 2.32, 25.89], [-4.73, 9.43, 25.68], [2.31, 2.35, 28.36], [4.52, 4.78, 29.11], [-0.0, 4.72, 6.95], [-2.37, 2.36, 7.09], [2.36, 4.72, 9.47], [-0.0, 7.08, 9.48], [-0.0, 4.72, 9.41], [-2.36, 2.36, 11.79], [-0.0, 4.72, 12.16], [-2.36, 2.36, 15.02], [-0.0, 4.72, 15.39], [-0.0, 7.08, 17.71], [2.36, 4.72, 17.71], [-2.36, 2.36, 17.71], [-0.0, 4.72, 20.03], [-2.36, 2.36, 20.4], [-0.0, 4.72, 23.26], [-2.36, 2.36, 23.63], [2.38, 4.69, 25.87], [-0.01, 7.08, 25.85], [-0.01, 4.71, 25.9], [-2.36, 2.34, 28.04], [0.01, 4.77, 28.62], [-4.65, 3.46, 43.45], [-2.43, 3.6, 43.02], [-0.63, 1.81, 42.36], [-2.89, 1.7, 41.88], [-2.99, 4.17, 40.85], [-5.27, 4.08, 40.28], [-3.48, 2.3, 39.64], [-1.2, 2.38, 39.03], [-4.65, 3.47, 38.11], [-2.37, 3.54, 37.5], [-0.6, 1.77, 36.83], [-2.88, 1.7, 36.23], [-2.97, 4.17, 35.28], [-5.3, 4.05, 34.73], [-3.51, 2.29, 34.1], [-1.25, 2.41, 33.5], [-4.73, 3.5, 32.63], [-2.6, 3.37, 31.91], [-0.52, 1.92, 31.36], [-2.59, 1.48, 30.6], [3.62, 4.64, 43.45], [-8.33, 4.79, 43.02], [-1.81, 7.71, 42.36], [-4.07, 7.61, 41.88], [0.55, 0.63, 40.85], [3.0, 5.26, 40.28], [-4.66, 8.2, 39.64], [-7.1, 3.56, 39.03], [3.61, 4.65, 38.11], [-8.27, 4.73, 37.5], [-1.78, 7.68, 36.83], [-4.06, 7.6, 36.23], [0.55, 0.62, 35.31], [3.0, 5.24, 34.67], [-4.66, 8.24, 34.05], [-2.42, 8.28, 33.37], [3.55, 4.73, 32.42], [-8.42, 4.6, 31.8], [-6.35, 3.23, 31.12], [-3.73, 7.24, 30.74], [-2.29, 5.82, 43.45], [-0.07, 5.97, 43.02], [1.73, 4.17, 42.36], [-0.53, 4.07, 41.88], [-0.63, 6.53, 40.85], [-2.91, 6.44, 40.28], [-1.12, 4.66, 39.64], [1.16, 4.74, 39.03], [-2.29, 5.83, 38.11], [-0.01, 5.91, 37.5], [1.76, 4.13, 36.83], [-0.52, 4.06, 36.23], [-0.62, 6.49, 35.32], [-2.86, 6.44, 34.64], [-1.12, 4.69, 33.93], [1.16, 4.77, 33.4], [-2.28, 5.84, 32.23], [0.2, 6.14, 31.79], [1.66, 4.05, 31.18], [-0.59, 4.13, 31.51], [1.26, 2.28, 43.45], [-5.97, 7.15, 43.02], [-4.17, 5.35, 42.36], [-6.43, 5.25, 41.88], [2.91, 2.99, 40.85], [0.64, 2.9, 40.28], [-7.02, 5.84, 39.64], [-4.74, 5.92, 39.03], [1.25, 2.29, 38.11], [-5.91, 7.09, 37.5], [-4.14, 5.32, 36.83], [-6.42, 5.24, 36.23], [2.94, 2.97, 35.3], [0.67, 2.91, 34.69], [-7.04, 5.82, 34.08], [-4.77, 5.96, 33.51], [1.4, 2.19, 32.45], [-5.76, 7.26, 31.93], [-4.39, 5.24, 31.34], [-6.62, 5.53, 30.77]], "relaxed_positions_A": [[-4.72, 4.72, 6.95], [-2.37, 7.08, 7.09], [-2.36, 4.72, 9.47], [-4.72, 7.08, 9.48], [-4.72, 4.72, 9.41], [-2.36, 7.08, 11.79], [-4.72, 4.72, 12.16], [-2.36, 7.08, 15.02], [-4.72, 4.72, 15.39], [-4.72, 7.08, 17.71], [-2.36, 4.72, 17.71], [-2.36, 7.08, 17.71], [-4.72, 4.72, 20.03], [-2.36, 7.08, 20.4], [-4.72, 4.72, 23.26], [-2.36, 7.08, 23.63], [-2.35, 4.74, 25.86], [-4.73, 7.11, 25.93], [-4.71, 4.74, 25.87], [-2.3, 7.16, 28.27], [-4.58, 4.69, 28.61], [4.72, 4.72, 6.95], [2.36, 2.36, 7.09], [-7.09, 4.72, 9.47], [-0.0, 2.36, 9.48], [-4.72, 9.44, 9.41], [2.36, 2.36, 11.79], [0.0, 0.0, 12.16], [2.36, 2.36, 15.02], [0.0, 0.0, 15.39], [0.0, 2.36, 17.71], [-7.08, 4.72, 17.71], [2.36, 2.36, 17.71], [0.0, 0.0, 20.03], [2.36, 2.36, 20.4], [0.0, 0.0, 23.26], [2.36, 2.36, 23.63], [-7.11, 4.74, 25.92], [0.01, 2.32, 25.89], [-4.73, 9.43, 25.64], [2.32, 2.33, 28.3], [4.54, 4.8, 29.11], [-0.0, 4.72, 6.95], [-2.37, 2.36, 7.09], [2.36, 4.72, 9.47], [-0.0, 7.08, 9.48], [-0.0, 4.72, 9.41], [-2.36, 2.36, 11.79], [0.0, 4.72, 12.16], [-2.36, 2.36, 15.02], [0.0, 4.72, 15.39], [0.0, 7.08, 17.71], [2.36, 4.72, 17.71], [-2.36, 2.36, 17.71], [0.0, 4.72, 20.03], [-2.36, 2.36, 20.4], [0.0, 4.72, 23.26], [-2.36, 2.36, 23.63], [2.36, 4.69, 25.86], [-0.01, 7.08, 25.84], [-0.01, 4.71, 25.78], [-2.39, 2.35, 28.02], [0.01, 4.77, 28.75], [-4.65, 3.47, 43.53], [-2.43, 3.61, 43.1], [-0.63, 1.82, 42.44], [-2.89, 1.71, 41.96], [-2.99, 4.18, 40.93], [-5.27, 4.09, 40.36], [-3.48, 2.31, 39.72], [-1.2, 2.39, 39.11], [-4.66, 3.48, 38.19], [-2.37, 3.55, 37.58], [-0.6, 1.78, 36.91], [-2.88, 1.71, 36.31], [-2.98, 4.19, 35.34], [-5.31, 4.05, 34.81], [-3.5, 2.3, 34.16], [-1.23, 2.41, 33.56], [-4.72, 3.51, 32.7], [-2.59, 3.35, 31.96], [-0.51, 1.91, 31.44], [-2.54, 1.5, 30.6], [3.61, 4.65, 43.53], [-8.33, 4.79, 43.1], [-1.81, 7.72, 42.44], [-4.07, 7.62, 41.96], [0.55, 0.63, 40.93], [3.0, 5.27, 40.36], [-4.66, 8.21, 39.72], [-7.11, 3.57, 39.11], [3.61, 4.66, 38.19], [-8.27, 4.73, 37.58], [-1.78, 7.68, 36.91], [-4.06, 7.61, 36.31], [0.56, 0.62, 35.38], [2.99, 5.25, 34.77], [-4.66, 8.24, 34.11], [-2.42, 8.3, 33.4], [3.56, 4.73, 32.49], [-8.42, 4.59, 31.82], [-6.36, 3.23, 31.18], [-3.74, 7.22, 30.71], [-2.29, 5.83, 43.53], [-0.07, 5.97, 43.1], [1.73, 4.18, 42.44], [-0.53, 4.07, 41.96], [-0.63, 6.54, 40.93], [-2.91, 6.45, 40.36], [-1.12, 4.67, 39.72], [1.16, 4.75, 39.11], [-2.29, 5.84, 38.19], [-0.01, 5.91, 37.58], [1.76, 4.14, 36.91], [-0.52, 4.07, 36.31], [-0.63, 6.49, 35.37], [-2.88, 6.47, 34.71], [-1.15, 4.69, 33.99], [1.15, 4.79, 33.48], [-2.25, 5.82, 32.21], [0.23, 6.17, 31.82], [1.67, 4.09, 31.32], [-0.59, 4.13, 31.58], [1.25, 2.29, 43.53], [-5.97, 7.16, 43.1], [-4.17, 5.36, 42.44], [-6.43, 5.25, 41.96], [2.91, 3.0, 40.93], [0.63, 2.91, 40.36], [-7.03, 5.85, 39.72], [-4.74, 5.93, 39.11], [1.25, 2.3, 38.19], [-5.91, 7.1, 37.58], [-4.14, 5.32, 36.91], [-6.43, 5.25, 36.31], [2.94, 2.97, 35.37], [0.66, 2.93, 34.78], [-7.04, 5.84, 34.16], [-4.77, 5.95, 33.53], [1.41, 2.19, 32.5], [-5.75, 7.28, 31.94], [-4.38, 5.24, 31.4], [-6.61, 5.54, 30.79]], "largest_force_eV_per_A": 0.019}, "run_times": ["structure search with the learned potential PET-MAD and D3 (143 atoms): 332 s on 16 vCPUs (AMD EPYC).", "r²SCAN+rVV10 potentials and edges of a bulk crystal in our DFT code (7 atoms): 9 s on 16 vCPUs (Intel Xeon).", "HSE06 band edges of a bulk crystal in our DFT code (7 atoms): 7 s on 16 vCPUs (AMD EPYC).", "r²SCAN+rVV10 relaxation of a slab in our DFT code, 3 runs (63 to 143 atoms): 138 to 1,219 s each on 16 vCPUs (Intel Xeon).", "r²SCAN+rVV10 single point of a slab in our DFT code (143 atoms): 253 s on 60 vCPUs (AMD EPYC).", "r²SCAN+rVV10 single point of a slab in our DFT code, 2 runs (63 to 80 atoms): 143 to 264 s each on 16 vCPUs (Intel Xeon)."]}